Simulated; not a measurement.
{"formula": "LaRuH5", "space_group": "P2_1/m", "property": "orbital make-up of the electronic states", "method": {"name": "r²SCAN, with Löwdin's projections of the states", "program": "our DFT code", "known_error": "In our tests on 61 crystals, our DFT code and VASP agreed within 0.05 eV on a centre and 1 point on a share nine times in ten, but another choice of orbitals often changes a share by 10 to 60% of itself, and typically moves a centre by 0.1 eV, or by 0.3 for an early metal's d and 0.7 for a metal's p."}, "notes": ["Our DFT code projects the states on free atoms' orbitals, made orthogonal by Löwdin's method, and our own script averages over energy, so counts and shares are approximate.", "A shell's centre is the mean energy of the middle 80% of its filled states, over all its element's atoms, and its marks are the means around their 10% and 90% points. Its count includes its share of the bonds, so a formally empty shell has one too.", "Energies are from the Fermi level, and states are counted down to −12 eV, or −17 for La 5d. A shell may have gaps between its marks, so its centre is a mean and needn't be a level. Weight in a distant band can pull a mark far out, and the centre too.", "Densities of states are of both spins, and are converged to about 5%, except beside narrow peaks and in dips. Those at the Fermi level are averaged over about 0.1 eV, so beside a steep edge they take in its tail.", "The rest of the states lies in shells that aren't named, such as most elements' outer s, or in no orbital, as between the atoms. Most metals' empty p shells aren't projected on, so their neighbours' counts and shares take in part of that weight.", "The d shell of La is wide enough to take in part of the neighbours' states, so its weight in the filled states and at the Fermi level can be too high.", "The f shell of La is empty in the free atom, so its count is mixed in from other states, and its weight in the filled states and at the Fermi level depends much on the projection."], "values": {"filled_shells": {"La 5d": {"electrons_per_atom": 1.8, "centre_eV": -4.43, "lower_mark_eV": -7.2, "upper_mark_eV": -1.0}, "La 4f": {"electrons_per_atom": 0.2, "centre_eV": -3.18, "lower_mark_eV": -6.2, "upper_mark_eV": -0.4}, "Ru 4d": {"electrons_per_atom": 7.4, "centre_eV": -3.42, "lower_mark_eV": -6.6, "upper_mark_eV": -1.4}, "H 1s": {"electrons_per_atom": 1.1, "centre_eV": -5.77, "lower_mark_eV": -7.9, "upper_mark_eV": -3.9}}, "states_at_the_fermi_level_per_eV_per_atom": 0.17, "mean_states_per_eV_per_atom_in_ranges_from_the_fermi_level": {"−1.5 to 0 eV": 0.12, "−0.3 to 0 eV": 0.11, "0 to 0.3 eV": 0.25, "0 to 1.5 eV": 0.26}, "shares_at_the_fermi_level_percent": {"Ru 4d": 48, "La 5d": 36, "H 1s": 9, "La 4f": 5, "the rest": 2}, "states_at_the_fermi_level_per_eV_per_atom_of_its_element": {"La 5d": 0.43, "La 4f": 0.063, "Ru 4d": 0.57, "H 1s": 0.021}}, "structure": {"cell": {"a": 4.719, "b": 4.709, "c": 6.381, "beta": 110.76}, "sites": [["La", "2e", 0.1303, 0.25, 0.282], ["Ru", "2e", 0.3765, 0.25, 0.8303], ["H", "2e", 0.0046, 0.25, 0.6877], ["H", "4f", 0.2972, 0.5162, 0.009], ["H", "4f", 0.3692, -0.0008, 0.643]], "relaxed_in": "r²SCAN", "starting_structure": "a guess, made by putting other elements into another crystal's structure, and relaxing or resizing it with learned potentials"}, "ground_state": {"method": "r²SCAN", "program": "our DFT code", "energy_above_hull_meV_per_atom": 0, "magnetic_order": "none"}, "notes_on_the_results": {"notes": ["Within 1.5 eV of the Fermi level the density of states, per eV and atom and averaged over about 0.1 eV, is highest (0.54) at the upper end of that range. Within 1.5 eV of the Fermi level it is lowest (0.086) at −0.45 eV."]}, "run_times": {"this_property": ["Our DFT code, r²SCAN single point with density of states (14 atoms, 384 k-points, 2,310-point k-mesh for the density of states): 28 s on 16 vCPUs (Intel Xeon)."]}}